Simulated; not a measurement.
{"material": "Im-3m Mo(110) on P-31m CaSb₂O₆(11-20)", "family": "metals on semiconductors and insulators", "design": {"substrate": "CaSb2O6", "film": "Mo", "fit": 1}, "method": "One abrupt interface between two stoichiometric slabs in vacuum, at 0 K, with the film strained to the substrate. Indices are on the axes of each space group's standard setting. Each crystal was relaxed beforehand in r²SCAN+rVV10 in VASP. The learned potential PET-MAD ranked its faces and endings, and with D3 chose the arrangement, and but for magnetic metals and some other magnets set the film's thinning and inner displacements and each slab's far face, which DFT holds as they are. r²SCAN+rVV10 in our DFT code (PAW, 480 eV, dipole correction) relaxed up to 6 Å on each side of the interface, and the same atoms of each slab alone, for up to three pairs of endings. The values are those of the pair with the highest work of separation less the cost of its two cuts, which is the potential's less what the bare slabs gain in DFT. Band edges are those of the unstrained bulk crystals in HSE06, plus any spin–orbit shift from r²SCAN in VASP, lined up by the atoms' potentials in each slab's middle, and followed to the interface along any field there.", "check_against_measurements": {"summary": "The barriers were compared with published measurements on 249 pairs, whatever face was measured and with a pair's two barriers related by its measured gap, and were 0.45 eV off for electrons and 0.53 for holes (root mean square), with the largest misses on wide gaps. Their differences between two substrates under one metal beat predicting none, though for electrons only narrowly without the gaps of over 5 eV, but those between two metals on one substrate didn't: they were 0.44 eV off against 0.38, though 70% of those measured at 0.2 eV or more had the right sign. The works were compared with those of 62 pairs, mostly from liquid drops on ceramics or glass and then raised by 28% (the median by which the solid metals' calculated surface energies exceed their liquids' measured surface tensions), and were 0.76 J/m² too high on average, most of all on nitrides, SiC and diamond, and their differences were worse than predicting none (1.04 against 0.54 J/m²). The dipole is unchecked. Where two metals' barriers were calculated to differ by 0.65 eV or more, the measured difference was typically a third of that, so a ranking of metals is the calculation's, and may not hold in real contacts. The 25 electron barriers that were calculated at 0.6 eV or less, with 1.5 eV or more for holes, were 0.5 eV too low on average. About a fifth of the library was added after this comparison: most of its magnets, ordered alloys and semimetals, every crystal of over 24 atoms, and those with Pr, Nd or a noble gas. Eleven electron barriers with those metals, seven of them Cr's, were then 0.77 eV off, or 0.43 without Cr on BN, which was 2.2 eV too low. Three more were stopped unfinished.", "properties": {"electron barrier": {"bar": "missed, with an error in a change of substrate of 0.63 eV, against a bar of 0.40 and 1.31 for predicting no change", "least_change_taken_as_resolved": "0.65 eV"}, "hole barrier": {"bar": "missed, with an error in a change of substrate of 0.80 eV, against a bar of 0.40 and 1.71 for predicting no change", "least_change_taken_as_resolved": "0.8 eV"}}, "failed": {"a barrier's change between two metals on one substrate": "an error of 0.44 eV, against a bar of 0.40 and 0.38 for predicting no change", "work of separation": "an error in a change of 1.04 J/m², against a bar of 0.45 and 0.54 for predicting no change"}}, "warnings": ["Nothing tests how far the two crystals would react in time, or whether this interface could be grown. Other faces, endings or oxygen contents can give very different values."], "caution": "Some of these results are doubtful; see the notes after them.", "substrate": {"formula": "CaSb2O6", "space_group": "P-31m", "lattice_lengths_A": [5.253, 5.253, 4.989], "face": "(11-20)", "cells_in_the_ending": 1, "outer_planes_before_relaxing": "O₃, CaSb₂ at 1.0 Å, O₃ at 1.8 Å, O₃ at 2.7 Å", "on_the_relaxed_bare_face": "each element's outermost atom lies at a depth of 0.0 Å for O, 0.9 Å for Ca and 1.0 Å for Sb", "hse06_gap_eV": 4.8, "r2scan_rvv10_gap_without_spin_orbit_coupling_eV": 3.64, "spin_orbit_coupling_included": true, "bare_ionisation_energy_eV": 9.18, "bare_electron_affinity_eV": 4.37}, "film": {"formula": "Mo", "space_group": "Im-3m", "lattice_lengths_A": [3.149, 3.149, 3.149], "face": "(110)", "cells_in_the_ending": 1, "outer_planes_before_relaxing": "Mo, Mo at 2.2 Å", "note": "The lattice lengths are the unstrained crystal's, and the bare levels the strained film's.", "bare_work_function_eV": 4.64}, "fit": "13 cells of Mo(110) on 2 of CaSb₂O₆(11-20), with [1-13] along [0001], in 90.8 Å² and 204 atoms; the film is strained by +4.5% and −4.6% in the plane and −0.1% along its normal", "values": {"electron_barrier_eV": 0.43, "hole_barrier_eV": 4.37, "work_of_separation_J_per_m2": 3.86, "shortest_distance_across_A": 2.02, "interface_dipole_eV": -0.17}, "standard_errors": {}, "definitions": {"electron_barrier_eV": "The substrate's conduction edge less the Fermi level.", "hole_barrier_eV": "The Fermi level less the substrate's valence edge.", "work_of_separation_J_per_m2": "The energy to part the interface into two relaxed slabs, with the film still strained.", "shortest_distance_across_A": "The shortest distance between an atom of the substrate and one of the film.", "interface_dipole_eV": "How far joining raises the film's levels against the substrate's, from where a common vacuum level puts them."}, "search": ["the learned potential PET-MAD, with D3's dispersion, relaxed 32 placings, and has a work of separation of 3.77 J/m² for this one", "CaSb₂O₆ ends, before relaxing and in one cell of its face, in O₃, CaSb₂ at 1.0 Å, O₃ at 1.8 Å, O₃ at 2.7 Å"], "other_endings": [], "bonding": "shortest distance across 2.02 Å (Mo–O, the film's atom first); contacts within 1.17 times their covalent radii and 0.7 Å of both atoms' shortest: Mo–O 19.8 per nm² at 2.02–2.26 Å, Mo–Sb 2.2 per nm² at 2.70–2.88 Å", "structure": {"cell_A": [[4.989, 0.0, 0.0], [0.0, 18.197, 0.0], [0.0, 0.0, 44.8]], "symbols": "O O O Ca Sb Sb O O O O O O Ca Sb Sb O O O O O O Ca Sb Sb O O O O O O Ca Sb Sb O O O O O O Ca Sb Sb O O O O O O Ca Sb Sb O O O O O O Ca Sb Sb O O O O O O Ca Sb Sb O O O O O O Ca Sb Sb O O O O O O Ca Sb Sb O O O O O O Ca Sb Sb O O O O O O Ca Sb Sb O O O O O O Ca Sb Sb O O O O O O Ca Sb Sb O O O Mo Mo Mo Mo Mo Mo Mo Mo Mo Mo Mo Mo Mo Mo Mo Mo Mo Mo Mo Mo Mo Mo Mo Mo Mo Mo Mo Mo Mo Mo Mo Mo Mo Mo Mo Mo Mo Mo Mo Mo Mo Mo Mo Mo Mo Mo Mo Mo Mo Mo Mo Mo Mo Mo Mo Mo Mo Mo Mo Mo Mo Mo Mo Mo Mo Mo Mo Mo Mo Mo Mo Mo Mo Mo Mo Mo Mo Mo", "substrate_atoms": 126, "positions_from_the_learned_potential_A": [[1.41, 1.65, 7.14], [1.41, 7.45, 7.14], [1.21, 4.55, 7.37], [0.14, 9.1, 8.1], [2.19, 6.09, 8.13], [2.19, 3.01, 8.13], [3.44, 4.55, 8.59], [3.52, 7.34, 9.05], [3.52, 1.75, 9.05], [1.33, 6.2, 9.89], [1.33, 2.9, 9.89], [1.4, 9.1, 10.07], [4.9, 4.55, 10.75], [2.5, 1.52, 10.75], [2.5, 7.57, 10.75], [3.6, 9.1, 11.42], [3.59, 2.87, 11.73], [3.59, 6.22, 11.73], [1.4, 1.67, 12.42], [1.4, 7.42, 12.42], [1.4, 4.55, 12.69], [0.0, 9.1, 13.39], [2.49, 6.07, 13.39], [2.49, 3.03, 13.39], [3.59, 4.55, 14.08], [3.59, 7.42, 14.35], [3.59, 1.67, 14.35], [1.4, 6.22, 15.05], [1.4, 2.88, 15.05], [1.4, 9.1, 15.32], [0.0, 4.55, 16.01], [2.49, 1.52, 16.01], [2.49, 7.58, 16.01], [3.59, 9.1, 16.71], [3.59, 2.88, 16.98], [3.59, 6.22, 16.98], [1.4, 1.67, 17.67], [1.4, 7.42, 17.67], [1.4, 4.55, 17.94], [0.0, 9.1, 18.64], [2.49, 6.07, 18.64], [2.49, 3.03, 18.64], [3.59, 4.55, 19.33], [3.57, 7.41, 19.68], [3.6, 1.7, 19.65], [1.38, 6.17, 20.31], [1.41, 2.92, 20.32], [1.33, 9.1, 20.63], [4.94, 4.54, 21.31], [2.47, 1.54, 21.25], [2.42, 7.54, 21.28], [3.42, 9.08, 22.05], [3.56, 2.81, 22.41], [3.48, 6.25, 22.43], [1.28, 1.72, 22.81], [1.19, 7.33, 22.82], [1.43, 4.49, 23.34], [0.04, 0.08, 23.58], [2.25, 6.15, 24.05], [2.35, 2.86, 24.05], [3.73, 4.49, 25.36], [4.27, 7.37, 25.39], [0.0, 1.62, 25.42], [1.41, 10.75, 7.14], [1.41, 16.54, 7.14], [1.21, 13.65, 7.37], [0.14, 18.2, 8.1], [2.19, 15.18, 8.13], [2.19, 12.11, 8.13], [3.44, 13.65, 8.59], [3.52, 16.44, 9.05], [3.52, 10.85, 9.05], [1.33, 15.29, 9.89], [1.33, 12.0, 9.89], [1.4, 18.2, 10.07], [4.9, 13.65, 10.75], [2.5, 10.62, 10.75], [2.5, 16.67, 10.75], [3.6, 18.2, 11.42], [3.59, 11.97, 11.73], [3.59, 15.32, 11.73], [1.4, 10.77, 12.42], [1.4, 16.52, 12.42], [1.4, 13.65, 12.69], [0.0, 18.2, 13.39], [2.49, 15.16, 13.39], [2.49, 12.13, 13.39], [3.59, 13.65, 14.08], [3.59, 16.52, 14.35], [3.59, 10.77, 14.35], [1.4, 15.32, 15.05], [1.4, 11.97, 15.05], [1.4, 18.2, 15.32], [0.0, 13.65, 16.01], [2.49, 10.61, 16.01], [2.49, 16.68, 16.01], [3.59, 18.2, 16.71], [3.59, 11.97, 16.98], [3.59, 15.32, 16.98], [1.4, 10.77, 17.67], [1.4, 16.52, 17.67], [1.4, 13.65, 17.94], [0.0, 18.2, 18.64], [2.49, 15.16, 18.64], [2.49, 12.13, 18.64], [3.59, 13.65, 19.33], [3.59, 16.51, 19.64], [3.56, 10.77, 19.67], [1.41, 15.29, 20.34], [1.39, 12.01, 20.33], [1.38, 18.19, 20.6], [4.95, 13.66, 21.27], [2.43, 10.64, 21.29], [2.49, 16.66, 21.28], [3.52, 0.02, 21.97], [3.53, 11.93, 22.37], [3.61, 15.38, 22.34], [1.29, 10.8, 22.95], [1.42, 16.58, 22.98], [1.46, 13.74, 23.24], [4.99, 9.02, 23.61], [2.48, 15.26, 24.06], [2.34, 12.12, 24.01], [4.91, 12.82, 25.46], [4.66, 17.09, 25.44], [4.42, 10.09, 25.49], [0.76, 3.74, 37.66], [4.4, 3.04, 35.56], [0.76, 3.74, 33.32], [4.4, 3.04, 31.1], [0.76, 3.74, 28.89], [4.42, 3.09, 26.77], [1.14, 6.54, 37.66], [4.79, 5.84, 35.56], [1.14, 6.54, 33.32], [4.8, 5.84, 31.12], [1.17, 6.55, 28.91], [4.86, 5.81, 26.66], [3.44, 5.14, 37.66], [2.1, 4.44, 35.56], [3.44, 5.14, 33.32], [2.11, 4.44, 31.13], [3.46, 5.18, 28.88], [2.14, 4.55, 26.8], [1.53, 9.34, 37.66], [0.18, 8.64, 35.56], [1.52, 9.34, 33.32], [0.19, 8.65, 31.12], [1.55, 9.33, 28.94], [0.24, 8.6, 26.73], [3.83, 7.94, 37.66], [2.49, 7.24, 35.56], [3.83, 7.94, 33.32], [2.49, 7.23, 31.12], [3.86, 7.94, 28.88], [2.49, 7.4, 26.65], [1.91, 12.14, 37.66], [0.57, 11.44, 35.56], [1.91, 12.14, 33.32], [0.56, 11.45, 31.11], [1.91, 12.15, 28.9], [0.56, 11.35, 26.7], [4.21, 10.74, 37.66], [2.87, 10.04, 35.56], [4.21, 10.74, 33.32], [2.87, 10.03, 31.12], [4.21, 10.75, 28.88], [2.81, 10.12, 26.75], [2.29, 14.94, 37.66], [0.95, 14.24, 35.56], [2.29, 14.94, 33.32], [0.94, 14.25, 31.1], [2.29, 14.94, 28.88], [0.89, 14.14, 26.66], [4.6, 13.54, 37.66], [3.25, 12.84, 35.56], [4.59, 13.54, 33.32], [3.25, 12.83, 31.1], [4.58, 13.56, 28.84], [3.17, 12.97, 26.63], [2.68, 17.74, 37.66], [1.33, 17.04, 35.56], [2.68, 17.74, 33.32], [1.32, 17.05, 31.09], [2.65, 17.74, 28.86], [1.26, 16.88, 26.71], [4.98, 16.34, 37.66], [3.64, 15.64, 35.56], [4.98, 16.34, 33.32], [3.62, 15.63, 31.1], [4.96, 16.33, 28.83], [3.5, 15.72, 26.51], [3.06, 2.34, 37.66], [1.72, 1.64, 35.56], [3.06, 2.34, 33.32], [1.71, 1.64, 31.12], [3.06, 2.37, 28.89], [1.7, 1.62, 26.68], [0.37, 0.94, 37.66], [4.02, 0.24, 35.56], [0.37, 0.94, 33.32], [4.01, 0.23, 31.1], [0.36, 0.94, 28.86], [3.94, 0.34, 26.71]], "relaxed_positions_A": [[1.41, 1.65, 7.14], [1.41, 7.45, 7.14], [1.21, 4.55, 7.37], [0.14, 9.1, 8.1], [2.19, 6.09, 8.13], [2.19, 3.01, 8.13], [3.44, 4.55, 8.59], [3.52, 7.34, 9.05], [3.52, 1.75, 9.05], [1.33, 6.2, 9.89], [1.33, 2.9, 9.89], [1.4, 9.1, 10.07], [4.9, 4.55, 10.75], [2.5, 1.52, 10.75], [2.5, 7.57, 10.75], [3.6, 9.1, 11.42], [3.59, 2.87, 11.73], [3.59, 6.22, 11.73], [1.4, 1.67, 12.42], [1.4, 7.42, 12.42], [1.4, 4.55, 12.69], [0.0, 9.1, 13.39], [2.49, 6.07, 13.39], [2.49, 3.03, 13.39], [3.59, 4.55, 14.08], [3.59, 7.42, 14.35], [3.59, 1.67, 14.35], [1.4, 6.22, 15.05], [1.4, 2.88, 15.05], [1.4, 9.1, 15.32], [0.0, 4.55, 16.01], [2.49, 1.52, 16.01], [2.49, 7.58, 16.01], [3.59, 9.1, 16.71], [3.59, 2.88, 16.98], [3.59, 6.22, 16.98], [1.4, 1.67, 17.67], [1.4, 7.42, 17.67], [1.4, 4.55, 17.94], [0.0, 9.1, 18.64], [2.49, 6.07, 18.64], [2.49, 3.03, 18.64], [3.59, 4.55, 19.33], [3.55, 7.42, 19.65], [3.59, 1.68, 19.61], [1.37, 6.17, 20.27], [1.4, 2.9, 20.28], [1.32, 9.09, 20.6], [4.95, 4.54, 21.35], [2.47, 1.53, 21.24], [2.41, 7.53, 21.27], [3.41, 9.08, 21.99], [3.58, 2.81, 22.32], [3.47, 6.26, 22.39], [1.31, 1.72, 22.8], [1.16, 7.3, 22.79], [1.48, 4.48, 23.28], [0.06, 0.06, 23.53], [2.23, 6.16, 24.05], [2.43, 2.87, 24.03], [3.74, 4.46, 25.23], [4.37, 7.37, 25.35], [0.04, 1.62, 25.39], [1.41, 10.75, 7.14], [1.41, 16.54, 7.14], [1.21, 13.65, 7.37], [0.14, 18.2, 8.1], [2.19, 15.18, 8.13], [2.19, 12.11, 8.13], [3.44, 13.65, 8.59], [3.52, 16.44, 9.05], [3.52, 10.85, 9.05], [1.33, 15.29, 9.89], [1.33, 12.0, 9.89], [1.4, 18.2, 10.07], [4.9, 13.65, 10.75], [2.5, 10.62, 10.75], [2.5, 16.67, 10.75], [3.6, 18.2, 11.42], [3.59, 11.97, 11.73], [3.59, 15.32, 11.73], [1.4, 10.77, 12.42], [1.4, 16.52, 12.42], [1.4, 13.65, 12.69], [0.0, 18.2, 13.39], [2.49, 15.16, 13.39], [2.49, 12.13, 13.39], [3.59, 13.65, 14.08], [3.59, 16.52, 14.35], [3.59, 10.77, 14.35], [1.4, 15.32, 15.05], [1.4, 11.97, 15.05], [1.4, 18.2, 15.32], [0.0, 13.65, 16.01], [2.49, 10.61, 16.01], [2.49, 16.68, 16.01], [3.59, 18.2, 16.71], [3.59, 11.97, 16.98], [3.59, 15.32, 16.98], [1.4, 10.77, 17.67], [1.4, 16.52, 17.67], [1.4, 13.65, 17.94], [0.0, 18.2, 18.64], [2.49, 15.16, 18.64], [2.49, 12.13, 18.64], [3.59, 13.65, 19.33], [3.57, 16.51, 19.62], [3.55, 10.76, 19.64], [1.39, 15.29, 20.3], [1.37, 12.0, 20.29], [1.38, 18.17, 20.58], [4.94, 13.66, 21.33], [2.41, 10.64, 21.28], [2.48, 16.63, 21.29], [3.53, 0.0, 21.92], [3.52, 11.9, 22.36], [3.59, 15.36, 22.31], [1.26, 10.79, 22.9], [1.41, 16.54, 22.95], [1.44, 13.71, 23.19], [4.96, 9.01, 23.55], [2.46, 15.21, 24.1], [2.31, 12.1, 24.03], [5.01, 12.85, 25.44], [4.72, 17.15, 25.44], [4.51, 10.09, 25.44], [0.82, 3.78, 37.64], [4.46, 3.08, 35.54], [0.82, 3.78, 33.3], [4.45, 3.08, 31.07], [0.8, 3.77, 28.86], [4.43, 3.1, 26.73], [1.2, 6.58, 37.64], [4.85, 5.88, 35.54], [1.2, 6.58, 33.3], [4.85, 5.88, 31.09], [1.21, 6.59, 28.88], [4.88, 5.83, 26.62], [3.5, 5.18, 37.64], [2.16, 4.48, 35.54], [3.5, 5.18, 33.3], [2.16, 4.48, 31.11], [3.5, 5.21, 28.86], [2.18, 4.57, 26.77], [1.58, 9.38, 37.64], [0.24, 8.68, 35.54], [1.58, 9.38, 33.3], [0.24, 8.68, 31.09], [1.6, 9.37, 28.9], [0.28, 8.62, 26.69], [3.89, 7.98, 37.64], [2.54, 7.28, 35.54], [3.89, 7.98, 33.3], [2.55, 7.27, 31.1], [3.89, 7.99, 28.85], [2.54, 7.4, 26.62], [1.97, 12.18, 37.64], [0.63, 11.48, 35.54], [1.97, 12.18, 33.3], [0.62, 11.49, 31.08], [1.96, 12.2, 28.86], [0.65, 11.37, 26.66], [4.27, 10.78, 37.64], [2.93, 10.08, 35.54], [4.27, 10.78, 33.3], [2.93, 10.07, 31.09], [4.27, 10.79, 28.84], [2.89, 10.16, 26.71], [2.35, 14.98, 37.64], [1.01, 14.28, 35.54], [2.35, 14.98, 33.3], [1.0, 14.29, 31.08], [2.33, 14.96, 28.85], [0.92, 14.19, 26.64], [4.65, 13.58, 37.64], [3.31, 12.88, 35.54], [4.65, 13.58, 33.3], [3.31, 12.87, 31.08], [4.64, 13.58, 28.84], [3.26, 13.01, 26.58], [2.74, 17.78, 37.64], [1.39, 17.08, 35.54], [2.73, 17.78, 33.3], [1.38, 17.08, 31.07], [2.7, 17.78, 28.85], [1.33, 16.9, 26.69], [5.04, 16.38, 37.64], [3.7, 15.68, 35.54], [5.04, 16.38, 33.3], [3.68, 15.67, 31.07], [5.0, 16.36, 28.83], [3.57, 15.76, 26.5], [3.12, 2.38, 37.64], [1.78, 1.68, 35.54], [3.12, 2.38, 33.3], [1.76, 1.67, 31.1], [3.1, 2.41, 28.86], [1.75, 1.68, 26.62], [0.43, 0.98, 37.64], [4.08, 0.28, 35.54], [0.43, 0.98, 33.3], [4.06, 0.28, 31.08], [0.41, 0.97, 28.83], [3.98, 0.38, 26.67]], "largest_force_eV_per_A": 0.062}, "notes_on_the_results": {"known_limit": "Against measurements of liquid metals on crystals with a gap, this method's works of separation did worse than predicting no change. They are those of ideal, clean faces, and can be many times the measured ones, above all on diamond, SiC and nitrides. ", "warnings": ["The joined cell has rearranged, moving an atom of O in CaSb₂O₆ by 1.8 Å, and another search could end elsewhere.", "The crystals have begun to react or mix, and the values include that. These atoms have lost at least half of their shortest bonds to their own crystal, and are bonded to the other: 5 O of CaSb₂O₆ (from Sb to Mo)."]}, "run_times": ["structure search with the learned potential PET-MAD and D3 (204 atoms): 446 s on 16 vCPUs (AMD EPYC).", "r²SCAN+rVV10 potentials and edges of a bulk crystal in our DFT code (9 atoms): 4 s on 16 vCPUs (AMD EPYC).", "HSE06 band edges of a bulk crystal in our DFT code (9 atoms): 10 s on 16 vCPUs (AMD EPYC).", "r²SCAN+rVV10 relaxation of a slab in our DFT code, 3 runs (78 to 204 atoms): 171 to 1,389 s each on 16 vCPUs (AMD EPYC).", "r²SCAN+rVV10 single point of a slab in our DFT code (204 atoms): 194 s on 60 vCPUs (AMD EPYC).", "r²SCAN+rVV10 single point of a slab in our DFT code, 2 runs (78 to 126 atoms): 74 to 123 s each on 16 vCPUs (AMD EPYC)."]}